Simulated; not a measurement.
{"subject": "Diffusion of the Ni vacancy along the coincidence interface of NiAl(110) with bcc Ta(110)", "series": ["Vacancies, alone or with a guest, diffusing along the coincidence interface of NiAl(110) with bcc Ta(110), in which the moving element changes", "Diffusion of the Ni vacancy along interfaces of NiAl (CsCl type), in which the liner or cap changes"], "method": "Plane-wave PAW r²SCAN, at a cutoff of 480 eV, with no spin–orbit coupling, zero-point energy, tunnelling or entropy. The periodic cell has 132 sites and one defect, 8.6 Å from its images. Its size is fixed, as are the atoms at its second interface, 16.5 Å away through the NiAl and 9.3 Å on the other side. The perfect crystal's cell has 128 sites, and meshes that are about as dense. A learned potential proposed the defect's forms and the hops between them, some of several atoms at once, from 4.5 Å into the NiAl, where heights are negative, to 1.0 Å beyond the interface. An optimiser of ours then relaxed on r²SCAN's forces the forms that might be lowest, and the forms and saddles of the lowest routes, aiming at 0.03 eV/Å, on 6 k-points and with a Gaussian smearing of 0.25 eV. Those runs had no spin. Each relaxed hop was traced from end to end, in steps that move no atom by more than about 1 Å, so a short one may have no points but its ends and its top. No frequencies were calculated. Each energy is a single point on 34 k-points, with a search for lower electronic states, extrapolated from a smearing of 0.15 eV. There the program solves a few k-points and interpolates to the rest, and the search's trials take a coarser mesh. The other methods are such single points on r²SCAN's deciding structures, on 34 k-points, scaled to their own volume of NiAl: PBEsol (360 eV, lengths × 0.9993) and RPBE (360 eV, lengths × 1.0186). Lengths, charges and moments are r²SCAN's. A route is a chain of hops that carries the defect on without end, at least partly along the named direction, and its migration barrier is its highest point over that defect's lowest form. Either element could hop into the vacancy, making antisites near it (up to three in the search's starts), so the defect is any such group that lacks one Ni atom, and it travels whole. Routes that need a second vacancy are left out. The clean interface has the crystal's composition, and a strongly bound defect may mean that a real one doesn't. Each migration barrier counts from the lowest state in its own cell, so where the interface binds the mover it can have a higher one than the crystal and still carry more.", "known_errors": "In random cases without a gap, a second search, twice as hard and on another potential, changed the easiest direction's value by 0.03 eV on average (2% of the mean value), and by over 0.1 eV in 4 of 32, and the other direction's by 0.02 eV on average (1% of the mean value), and by over 0.1 eV in 3 of 32. In tests, mostly of metals' grain boundaries, a new search in a cell of about twice the area changed the easiest direction's value by 0.15 eV on average (8% of the mean value), and by over 0.1 eV in 7 of 12, and the other direction's by 0.13 eV on average (6% of the mean value), and by over 0.1 eV in 3 of 11. One ordered boundary or interface at 0 K isn't a real one, which is more disordered and has many routes. ", "lab_check": "This sort missed its lab check, of activation energies along wires' interfaces. Differences between liners or caps were off by 0.39 eV, or 128% of their measured size. Real liners and caps are often amorphous, and ours are crystals.", "clean_interface": {"method": "r²SCAN", "surface_cells_of_wire_and_partner": [2, 3], "angle_between_their_shortest_lattice_vectors_deg": 0.0, "wire_strain_percent": 0, "partner_principal_strains_percent": [0.1, 0.1], "wire_thickness_A": 16.5, "partner_thickness_A": 9.3, "wire_atoms_in_a_full_layer": 12, "wire_atoms_added_at_the_interface": 12, "wires_outer_layers": [{"atoms": 12, "spacing_from_the_partners_first_layer_A": 2.31}], "pairs_across_the_interface": {"Al-Ta": {"shortest_A": 2.77, "within_3.49_A": {"pairs_per_nm2": 25.9, "mean_A": 2.9}}, "Ni-Ta": {"shortest_A": 2.67, "within_3.53_A": {"pairs_per_nm2": 25.9, "mean_A": 2.96}}}, "work_of_separation_J_m2": 3.84, "parted_face": "The faces keep the interface's own arrangement or number of atoms, so they aren't both perfect.", "work_of_adhesion_against_a_perfect_face_J_m2": 3.85, "work_of_parting_one_layer_within_the_wire_J_m2": 3.53, "found_by": "learned potentials' searches over translations and the number of the wire's formula units, with the lowest forms relaxed in r²SCAN. The orientation and termination were chosen, and the interface was kept sharp."}, "doubts": ["Some of these results are doubtful; see the notes after them."], "in_the_perfect_crystal": [{"defect": "the Ni vacancy", "searched": {"PET-MAD": {"starts": 131, "forms": 58, "paths": 58}, "r²SCAN": {"forms": 8, "paths": 1, "further_tops_looked_at": 1}}, "forms": [{"form": "A", "emptiest_Ni_site_before_it_was_emptied": {"neighbours_A": {"Al": [2.48, 2.48, 2.48, 2.48, 2.48, 2.48, 2.48, 2.48], "Ni": [2.86, 2.86, 2.86, 2.86, 2.86, 2.86]}, "next_atom_beyond_those_A": 4.05, "Voronoi_volume_A3": 11.7}, "nearest_atom_to_that_site_now_A": 2.42, "over_the_lowest_form_eV": {"r²SCAN": 0.0}}, {"form": "B", "antisites": ["Al on Ni, 5.0 Å from the empty site", "Ni on Al, 2.5 Å from the empty site"], "element_of_the_empty_site": "Ni", "emptiest_Ni_site_before_it_was_emptied": {"neighbours_A": {"Al": [2.48, 2.48, 2.48, 2.48, 2.48, 2.48, 2.48, 2.48], "Ni": [2.86, 2.86, 2.86, 2.86, 2.86, 2.86]}, "next_atom_beyond_those_A": 4.05, "Voronoi_volume_A3": 11.7}, "nearest_atom_to_that_site_now_A": 2.22, "over_the_lowest_form_eV": {"r²SCAN": 2.16}}, {"form": "C", "antisites": ["Al on Ni, 4.0 Å from the empty site", "Ni on Al, 2.5 Å from the empty site"], "element_of_the_empty_site": "Ni", "emptiest_Ni_site_before_it_was_emptied": {"neighbours_A": {"Al": [2.48, 2.48, 2.48, 2.48, 2.48, 2.48, 2.48, 2.48], "Ni": [2.86, 2.86, 2.86, 2.86, 2.86, 2.86]}, "next_atom_beyond_those_A": 4.05, "Voronoi_volume_A3": 11.7}, "nearest_atom_to_that_site_now_A": 2.24, "over_the_lowest_form_eV": {"r²SCAN": 2.18}}, {"form": "D", "antisites": ["Al on Ni, 5.0 Å from the empty site", "Ni on Al, 4.7 Å from the empty site"], "element_of_the_empty_site": "Ni", "emptiest_Ni_site_before_it_was_emptied": {"neighbours_A": {"Al": [2.48, 2.48, 2.48, 2.48, 2.48, 2.48, 2.48, 2.48], "Ni": [2.86, 2.86, 2.86, 2.86, 2.86, 2.86]}, "next_atom_beyond_those_A": 4.05, "Voronoi_volume_A3": 11.7}, "nearest_atom_to_that_site_now_A": 2.21, "over_the_lowest_form_eV": {"r²SCAN": 2.27}}, {"form": "E", "antisites": ["Al on Ni, 4.0 Å from the empty site", "Ni on Al, 4.7 Å from the empty site"], "element_of_the_empty_site": "Ni", "emptiest_Ni_site_before_it_was_emptied": {"neighbours_A": {"Al": [2.48, 2.48, 2.48, 2.48, 2.48, 2.48, 2.48, 2.48], "Ni": [2.86, 2.86, 2.86, 2.86, 2.86, 2.86]}, "next_atom_beyond_those_A": 4.05, "Voronoi_volume_A3": 11.7}, "nearest_atom_to_that_site_now_A": 2.35, "over_the_lowest_form_eV": {"r²SCAN": 2.28}}, {"form": "F", "antisites": ["Al on Ni, 2.9 Å from the empty site", "Ni on Al, 2.5 Å from the empty site"], "element_of_the_empty_site": "Ni", "emptiest_Ni_site_before_it_was_emptied": {"neighbours_A": {"Al": [2.48, 2.48, 2.48, 2.48, 2.48, 2.48, 2.48, 2.48], "Ni": [2.86, 2.86, 2.86, 2.86, 2.86, 2.86]}, "next_atom_beyond_those_A": 4.05, "Voronoi_volume_A3": 11.7}, "nearest_atom_to_that_site_now_A": 2.31, "over_the_lowest_form_eV": {"r²SCAN": 2.4}}, {"form": "G", "antisites": ["Al on Ni, 2.9 Å from the empty site", "Ni on Al, 4.7 Å from the empty site"], "element_of_the_empty_site": "Ni", "emptiest_Ni_site_before_it_was_emptied": {"neighbours_A": {"Al": [2.48, 2.48, 2.48, 2.48, 2.48, 2.48, 2.48, 2.48], "Ni": [2.86, 2.86, 2.86, 2.86, 2.86, 2.86]}, "next_atom_beyond_those_A": 4.05, "Voronoi_volume_A3": 11.7}, "nearest_atom_to_that_site_now_A": 2.43, "over_the_lowest_form_eV": {"r²SCAN": 2.49}}, {"form": "H", "antisites": ["Al on Ni, 5.0 Å from the empty site", "Ni on Al, 2.5 Å from the empty site"], "element_of_the_empty_site": "Ni", "emptiest_Ni_site_before_it_was_emptied": {"neighbours_A": {"Al": [2.48, 2.48, 2.48, 2.48, 2.48, 2.48, 2.48, 2.48], "Ni": [2.86, 2.86, 2.86, 2.86, 2.86, 2.86]}, "next_atom_beyond_those_A": 4.05, "Voronoi_volume_A3": 11.7}, "nearest_atom_to_that_site_now_A": 2.07, "over_the_lowest_form_eV": {"r²SCAN": 2.59}}], "main_hops": [{"hop": 1, "between_forms": ["A", "A"], "atoms_that_move_A": [["Ni", 2.95]], "Ni_at_the_top": {"neighbours_A": {"Al": [2.23, 2.25, 2.25, 2.27]}, "next_atom_beyond_those_A": 3.16, "Voronoi_volume_A3": 15.3}, "top_over_its_two_ends_eV": {"r²SCAN": [2.79, 2.79]}, "top_over_the_lowest_form_eV": {"r²SCAN": 2.79}}], "lowest_route_in_any_direction": {"hops_in_a_repeat": 1, "repeat_A": 2.86, "highest_hop": 1, "migration_barrier_eV": {"r²SCAN": 2.79, "PBEsol": 2.64, "RPBE": 2.38}}}], "at_the_interface": [{"defect": "the Ni vacancy", "searched": {"PET-MAD": {"starts": 786, "forms": 256, "paths": 225}, "r²SCAN": {"forms": 10, "paths": 5}}, "forms": [{"form": "A", "emptiest_Ni_site_before_it_was_emptied": {"height_A": -3.19, "neighbours_A": {"Al": [2.45, 2.46, 2.47, 2.48, 2.48, 2.49, 2.49, 2.5], "Ni": [2.84, 2.86, 2.86, 2.88, 2.89, 2.89]}, "next_atom_beyond_those_A": 4.0, "Voronoi_volume_A3": 11.7}, "nearest_atom_to_that_site_now_A": 2.38, "over_the_lowest_form_eV": {"r²SCAN": 0.0}}, {"form": "B", "emptiest_Ni_site_before_it_was_emptied": {"height_A": -1.15, "neighbours_A": {"Al": [2.43, 2.43, 2.47, 2.48, 2.5, 2.5], "Ta": [2.67, 2.67], "Ni": [2.86, 2.86, 2.89, 2.89]}, "next_atom_beyond_those_A": 3.51, "Voronoi_volume_A3": 12.7}, "nearest_atom_to_that_site_now_A": 2.32, "over_the_lowest_form_eV": {"r²SCAN": 0.2}}, {"form": "C", "emptiest_Ni_site_before_it_was_emptied": {"height_A": -1.12, "neighbours_A": {"Al": [2.49, 2.49, 2.5, 2.5, 2.53, 2.53], "Ta": [2.7, 2.7], "Ni": [2.86, 2.86, 2.88, 2.89]}, "next_atom_beyond_those_A": 3.82, "Voronoi_volume_A3": 13.4}, "nearest_atom_to_that_site_now_A": 2.44, "over_the_lowest_form_eV": {"r²SCAN": 0.56}}, {"form": "D", "antisites": ["Al on Ni, 4.1 Å from the empty site", "Ni on Al, 2.5 Å from the empty site"], "element_of_the_empty_site": "Ni", "emptiest_Ni_site_before_it_was_emptied": {"height_A": -3.19, "neighbours_A": {"Al": [2.45, 2.46, 2.47, 2.48, 2.48, 2.49, 2.49, 2.5], "Ni": [2.84, 2.86, 2.86, 2.88, 2.89, 2.89]}, "next_atom_beyond_those_A": 4.0, "Voronoi_volume_A3": 11.7}, "nearest_atom_to_that_site_now_A": 2.14, "over_the_lowest_form_eV": {"r²SCAN": 1.37}}, {"form": "E", "antisites": ["Al on Ni, 4.1 Å from the empty site", "Ni on Al, 2.5 Å from the empty site"], "element_of_the_empty_site": "Ni", "emptiest_Ni_site_before_it_was_emptied": {"height_A": -3.19, "neighbours_A": {"Al": [2.45, 2.46, 2.47, 2.48, 2.49, 2.49, 2.49, 2.51], "Ni": [2.84, 2.86, 2.86, 2.88, 2.88, 2.89]}, "next_atom_beyond_those_A": 4.0, "Voronoi_volume_A3": 11.7}, "nearest_atom_to_that_site_now_A": 2.15, "over_the_lowest_form_eV": {"r²SCAN": 1.4}}, {"form": "F", "antisites": ["Al on Ni, 4.1 Å from the empty site", "Ni on Al, 2.5 Å from the empty site"], "element_of_the_empty_site": "Ni", "emptiest_Ni_site_before_it_was_emptied": {"height_A": -3.19, "neighbours_A": {"Al": [2.45, 2.46, 2.47, 2.48, 2.48, 2.49, 2.49, 2.5], "Ni": [2.84, 2.86, 2.86, 2.88, 2.89, 2.89]}, "next_atom_beyond_those_A": 4.0, "Voronoi_volume_A3": 11.7}, "nearest_atom_to_that_site_now_A": 2.26, "over_the_lowest_form_eV": {"r²SCAN": 1.48}}, {"form": "G", "antisites": ["Al on Ni, 2.5 Å from the empty site", "Ni on Al, 2.9 Å from the empty site"], "atoms_between_sites": ["Al"], "element_of_the_empty_site": "Al", "emptiest_Al_site_before_it_was_emptied": {"height_A": -1.18, "neighbours_A": {"Ni": [2.43, 2.45, 2.47, 2.49, 2.49, 2.53], "Ta": [2.77, 2.88, 3.04], "Al": [2.83, 2.86, 2.86, 2.87]}, "next_atom_beyond_those_A": 3.98, "Voronoi_volume_A3": 12.9}, "nearest_atom_to_that_site_now_A": 1.4, "host_atoms_well_off_their_sites": 1, "over_the_lowest_form_eV": {"r²SCAN": 1.68}}, {"form": "H", "antisites": ["Al on Ni, 2.5 Å from the empty site", "Ni on Al, 2.9 Å from the empty site"], "atoms_between_sites": ["Al"], "element_of_the_empty_site": "Al", "emptiest_Al_site_before_it_was_emptied": {"height_A": -1.18, "neighbours_A": {"Ni": [2.43, 2.46, 2.48, 2.49, 2.49, 2.53], "Ta": [2.77, 2.89, 3.03], "Al": [2.84, 2.86, 2.86, 2.86]}, "next_atom_beyond_those_A": 3.98, "Voronoi_volume_A3": 13.0}, "nearest_atom_to_that_site_now_A": 1.38, "host_atoms_well_off_their_sites": 1, "over_the_lowest_form_eV": {"r²SCAN": 1.71}}], "main_hops": [{"hop": 1, "between_forms": ["C", "C"], "atoms_that_move_A": [["Ni", 2.91]], "Ni_at_the_top": {"height_A": -0.56, "neighbours_A": {"Al": [2.29, 2.3, 2.55], "Ta": [2.52, 2.62, 2.66, 2.91]}, "next_atom_beyond_those_A": 3.25, "Voronoi_volume_A3": 15.9, "Bader_charge_e": -1.92}, "top_over_its_two_ends_eV": {"r²SCAN": [0.87, 0.87]}, "top_over_the_lowest_form_eV": {"r²SCAN": 1.44}}, {"hop": 2, "between_forms": ["G", "C"], "atoms_that_move_A": [["Ni", 2.74], ["Al", 2.57], ["Al", 1.42]], "Ni_at_the_top": {"height_A": -0.92, "neighbours_A": {"Ni": [2.35, 2.59, 2.96], "Al": [2.36, 2.43, 2.53, 3.04], "Ta": [2.56, 2.7, 3.06]}, "next_atom_beyond_those_A": 3.39, "Voronoi_volume_A3": 14.3, "Bader_charge_e": -1.33}, "top_over_its_two_ends_eV": {"r²SCAN": [0.25, 1.36]}, "top_over_the_lowest_form_eV": {"r²SCAN": 1.93}}, {"hop": 3, "between_forms": ["C", "H"], "atoms_that_move_A": [["Ni", 2.75], ["Al", 2.6], ["Al", 1.39]], "Ni_at_the_top": {"height_A": -0.92, "neighbours_A": {"Ni": [2.36, 2.59], "Al": [2.36, 2.43, 2.54], "Ta": [2.55, 2.7]}, "next_atom_beyond_those_A": 2.96, "Voronoi_volume_A3": 14.3, "Bader_charge_e": -1.32}, "top_over_its_two_ends_eV": {"r²SCAN": [1.41, 0.27]}, "top_over_the_lowest_form_eV": {"r²SCAN": 1.98}}, {"hop": 4, "between_forms": ["G", "B"], "atoms_that_move_A": [["Ni", 2.39], ["Al", 2.12], ["Al", 1.98]], "Ni_at_the_top": {"height_A": -0.88, "neighbours_A": {"Ni": [2.32, 2.67, 2.95], "Al": [2.48, 2.5, 2.52, 2.96], "Ta": [2.49, 2.91]}, "next_atom_beyond_those_A": 3.09, "Voronoi_volume_A3": 14.6}, "top_over_its_two_ends_eV": {"r²SCAN": [0.46, 1.94]}, "top_over_the_lowest_form_eV": {"r²SCAN": 2.14}}, {"hop": 5, "between_forms": ["B", "H"], "atoms_that_move_A": [["Ni", 2.39], ["Al", 2.13], ["Al", 1.99]], "Ni_at_the_top": {"height_A": -0.89, "neighbours_A": {"Ni": [2.32, 2.67, 2.94], "Al": [2.48, 2.5, 2.52, 2.97], "Ta": [2.49, 2.91]}, "next_atom_beyond_those_A": 3.1, "Voronoi_volume_A3": 14.6}, "top_over_its_two_ends_eV": {"r²SCAN": [1.98, 0.47]}, "top_over_the_lowest_form_eV": {"r²SCAN": 2.18}}], "lowest_route_along_[001]": {"hops_in_a_repeat": 1, "repeat_A": {"[001]": 2.86, "[1-10]": 0.0}, "highest_hop": 1, "migration_barrier_eV": {"r²SCAN": 1.44, "PBEsol": 1.31, "RPBE": 1.2}}, "lowest_route_along_[1-10]": {"hops_in_a_repeat": 4, "repeat_A": {"[001]": 0.0, "[1-10]": 8.1}, "highest_hop": 5, "migration_barrier_eV": {"r²SCAN": 2.18, "PBEsol": 1.97, "RPBE": 1.88}}}], "result": {"in the perfect crystal": {"migration_barrier_eV": {"r²SCAN": 2.79, "PBEsol": 2.64, "RPBE": 2.38}}, "along [001]": {"migration_barrier_eV": {"r²SCAN": 1.44, "PBEsol": 1.31, "RPBE": 1.2}}, "along [1-10]": {"migration_barrier_eV": {"r²SCAN": 2.18, "PBEsol": 1.97, "RPBE": 1.88}}, "segregation_energy_eV_negative_if_bound": {"r²SCAN": 0.0, "PBEsol": 0.02, "RPBE": 0.02}, "easiest_top_over_the_lowest_state_in_the_perfect_crystal_eV": {"r²SCAN": 1.44, "PBEsol": 1.33, "RPBE": 1.22}, "easiest_direction_less_the_perfect_crystal_eV": {"r²SCAN": -1.36, "PBEsol": -1.33, "RPBE": -1.18}, "agreement": "The methods agree on the sign. In r²SCAN, PBEsol and RPBE the migration barrier is lower along the interface. They span 0.18 eV, or 13% of the largest.", "with_the_segregation_energy_counted": {"about": "That difference plus the segregation energy is the change in the activation energy of the flux that this defect carries, while it's dilute and in equilibrium with the perfect crystal. A strongly bound one soon fills its sites, and then gains less. Another defect may carry more.", "easiest_direction_less_the_perfect_crystal_eV": {"r²SCAN": -1.35, "PBEsol": -1.31, "RPBE": -1.16}, "agreement": "The methods agree on the sign. In r²SCAN, PBEsol and RPBE that flux has a lower activation energy along the interface. They span 0.19 eV, or 14% of the largest."}, "log10_rates": {"about": "The common logarithm of (kT/h) exp(−E/kT), per second, with that migration barrier as E. The prefactor is assumed, and entropies and correlation are left out, so it may be off by a few powers of ten. It's for a defect that is already there.", "at_100_C": {"easiest direction": {"r²SCAN": -6.6, "PBEsol": -4.8, "RPBE": -3.3, "spread": 3.3}, "perfect crystal": {"r²SCAN": -24.8, "PBEsol": -22.8, "RPBE": -19.3, "spread": 5.5}}, "at_400_C": {"easiest direction": {"r²SCAN": 2.4, "PBEsol": 3.3, "RPBE": 4.2, "spread": 1.8}, "perfect crystal": {"r²SCAN": -7.7, "PBEsol": -6.6, "RPBE": -4.7, "spread": 3.0}}}}, "structures": {"of": "the Ni vacancy, at the interface, relaxed in r²SCAN", "cell_A": [[8.5906, 0.0, 0.0], [2.8635, 8.0993, 0.0], [1.9081, 0.719, 25.8135]], "interface_at_z_A": 12.91, "symbols": "Al Al Ta Ta Ta Al Al Ta Ta Ta Al Al Ta Ta Ta Ni Ni Ni Ni Ni Ni Al Al Al Al Al Al Al Al Al Al Al Al Ta Ta Ta Ta Ta Ta Ta Ta Ta Al Al Al Al Al Al Al Al Al Al Al Al Al Al Ta Ta Ta Ta Ta Ta Ta Ta Ta Al Al Al Al Al Al Al Al Al Al Al Al Al Al Ta Ta Ta Ta Ta Ta Ta Ta Ta Al Al Ni Ni Ni Ni Ni Ni Ni Ni Ni Ni Ni Ni Ni Ni Ni Ni Ni Ni Ni Ni Ni Ni Ni Ni Ni Ni Ni Ni Ni Ni Ni Ni Ni Ni Ni Ni Ni Ni Ni Ni Ni", "lowest_form_A": [[3.05, 2.42, 23.39], [3.13, 6.41, 23.39], [1.8, 7.04, 21.04], [4.36, 1.77, 21.04], [3.09, 4.4, 21.1], [5.91, 2.42, 23.39], [5.99, 6.41, 23.39], [4.67, 7.04, 21.04], [7.23, 1.77, 21.04], [5.95, 4.4, 21.1], [8.78, 2.42, 23.39], [8.85, 6.41, 23.39], [7.53, 7.04, 21.04], [10.09, 1.77, 21.04], [8.82, 4.4, 21.1], [4.52, 8.46, 23.33], [4.52, 4.42, 23.36], [7.39, 8.46, 23.33], [7.38, 4.42, 23.36], [10.25, 8.46, 23.33], [10.25, 4.42, 23.36], [3.09, 4.42, 25.41], [3.09, 8.47, 25.39], [1.18, 5.72, 1.62], [1.18, 1.67, 1.62], [1.18, 7.75, 3.65], [1.18, 3.7, 3.65], [1.18, 1.68, 5.67], [1.17, 5.73, 5.67], [1.17, 3.7, 7.7], [1.21, 7.75, 7.74], [1.21, 5.76, 9.72], [1.14, 1.63, 9.74], [2.48, 3.14, 14.06], [1.18, 5.78, 14.01], [2.76, 8.41, 14.06], [4.07, 1.71, 16.37], [3.13, 4.43, 16.41], [2.09, 7.1, 16.42], [3.07, 8.46, 18.74], [2.18, 3.07, 18.69], [4.01, 5.74, 18.7], [1.13, 3.75, 11.72], [1.27, 7.74, 11.67], [5.95, 4.42, 25.41], [5.95, 8.46, 25.39], [4.04, 5.72, 1.62], [4.04, 1.67, 1.62], [4.04, 7.75, 3.64], [4.04, 3.7, 3.65], [4.04, 1.68, 5.69], [4.05, 5.73, 5.67], [4.05, 3.69, 7.7], [4.01, 7.75, 7.74], [4.01, 5.76, 9.72], [4.04, 1.7, 9.74], [5.34, 3.12, 14.08], [4.05, 5.77, 14.01], [5.62, 8.4, 14.07], [6.93, 1.71, 16.38], [5.99, 4.43, 16.41], [4.95, 7.1, 16.42], [5.94, 8.46, 18.74], [5.05, 3.07, 18.69], [6.87, 5.74, 18.7], [4.01, 3.73, 11.72], [4.04, 7.74, 11.69], [8.82, 4.42, 25.41], [8.82, 8.47, 25.39], [6.91, 5.72, 1.62], [6.9, 1.67, 1.62], [6.9, 7.75, 3.65], [6.9, 3.7, 3.65], [6.9, 1.68, 5.67], [6.9, 5.73, 5.68], [6.9, 3.72, 7.7], [6.91, 7.76, 7.68], [6.91, 5.72, 9.72], [6.94, 1.64, 9.73], [8.2, 3.15, 14.1], [6.9, 5.78, 14.0], [8.5, 8.39, 14.07], [9.79, 1.71, 16.37], [8.85, 4.43, 16.42], [7.82, 7.1, 16.42], [8.8, 8.46, 18.74], [7.91, 3.07, 18.69], [9.74, 5.74, 18.7], [6.88, 3.77, 11.73], [6.94, 7.74, 11.74], [4.51, 2.37, 25.41], [4.53, 6.46, 25.41], [2.61, 3.7, 1.62], [2.61, 7.75, 1.61], [2.61, 5.73, 3.64], [2.61, 1.68, 3.66], [2.61, 7.76, 5.69], [2.62, 3.71, 5.69], [2.59, 1.66, 7.72], [2.61, 5.7, 7.67], [2.58, 3.69, 9.72], [2.61, 5.7, 11.79], [2.58, 1.69, 11.76], [7.37, 2.37, 25.41], [7.39, 6.46, 25.4], [5.47, 3.7, 1.62], [5.48, 7.74, 1.61], [5.48, 5.73, 3.64], [5.47, 1.67, 3.65], [5.46, 7.76, 5.68], [5.47, 3.7, 5.68], [5.5, 1.66, 7.71], [5.45, 5.74, 7.71], [5.47, 3.68, 9.72], [5.53, 7.78, 9.72], [5.45, 5.75, 11.75], [5.5, 1.69, 11.77], [10.24, 2.37, 25.41], [10.26, 6.46, 25.4], [8.34, 3.7, 1.62], [8.34, 7.75, 1.61], [8.34, 5.72, 3.65], [8.34, 1.67, 3.65], [8.35, 7.76, 5.68], [8.33, 3.69, 5.68], [8.33, 1.7, 7.67], [8.35, 5.74, 7.71], [8.33, 3.66, 9.71], [8.3, 7.78, 9.72], [8.37, 5.77, 11.75], [8.33, 1.72, 11.81]], "top_of_the_easiest_route_A": [[3.05, 2.42, 23.39], [3.13, 6.41, 23.39], [1.8, 7.04, 21.04], [4.36, 1.77, 21.04], [3.09, 4.4, 21.1], [5.91, 2.42, 23.39], [5.99, 6.41, 23.39], [4.67, 7.04, 21.04], [7.23, 1.77, 21.04], [5.95, 4.4, 21.1], [8.78, 2.42, 23.39], [8.85, 6.41, 23.39], [7.53, 7.04, 21.04], [10.09, 1.77, 21.04], [8.82, 4.4, 21.1], [4.52, 8.46, 23.33], [4.52, 4.42, 23.36], [7.39, 8.46, 23.33], [7.38, 4.42, 23.36], [10.25, 8.46, 23.33], [10.25, 4.42, 23.36], [3.09, 4.42, 25.4], [3.09, 8.47, 25.38], [1.19, 5.74, 1.61], [1.18, 1.69, 1.62], [1.19, 7.78, 3.64], [1.19, 3.72, 3.64], [1.19, 1.71, 5.68], [1.19, 5.76, 5.65], [1.19, 3.75, 7.68], [1.19, 7.8, 7.69], [1.18, 5.81, 9.69], [1.2, 1.73, 9.82], [2.39, 3.12, 14.07], [1.18, 5.77, 14.02], [2.8, 8.36, 14.14], [4.06, 1.7, 16.37], [3.12, 4.42, 16.41], [2.08, 7.09, 16.44], [3.06, 8.46, 18.75], [2.18, 3.07, 18.7], [4.01, 5.74, 18.7], [1.14, 3.92, 11.69], [1.28, 7.83, 11.74], [5.95, 4.42, 25.4], [5.96, 8.47, 25.38], [4.05, 5.74, 1.61], [4.05, 1.69, 1.62], [4.05, 7.78, 3.63], [4.05, 3.72, 3.64], [4.05, 1.71, 5.68], [4.06, 5.76, 5.65], [4.06, 3.74, 7.68], [4.06, 7.79, 7.67], [4.07, 5.76, 9.69], [4.03, 1.73, 9.74], [5.3, 3.11, 14.06], [4.05, 5.74, 14.02], [5.62, 8.4, 14.07], [6.9, 1.7, 16.39], [5.98, 4.42, 16.41], [4.94, 7.1, 16.42], [5.93, 8.46, 18.74], [5.04, 3.07, 18.69], [6.87, 5.74, 18.7], [3.99, 3.76, 11.72], [4.13, 7.66, 11.7], [8.82, 4.42, 25.4], [8.82, 8.47, 25.38], [6.92, 5.74, 1.61], [6.91, 1.69, 1.62], [6.92, 7.78, 3.63], [6.92, 3.72, 3.64], [6.92, 1.71, 5.68], [6.92, 5.76, 5.65], [6.92, 3.74, 7.68], [6.93, 7.8, 7.68], [6.93, 5.78, 9.7], [6.95, 1.73, 9.75], [8.16, 3.14, 14.11], [6.9, 5.78, 14.0], [8.49, 8.4, 14.07], [9.78, 1.71, 16.4], [8.84, 4.43, 16.42], [7.8, 7.1, 16.43], [8.79, 8.46, 18.74], [7.9, 3.07, 18.7], [9.73, 5.73, 18.7], [6.91, 3.76, 11.73], [6.94, 7.8, 11.72], [4.51, 2.38, 25.4], [4.53, 6.47, 25.4], [2.62, 3.71, 1.62], [2.62, 7.77, 1.61], [2.62, 5.75, 3.63], [2.62, 1.7, 3.65], [2.62, 7.78, 5.66], [2.62, 3.73, 5.67], [2.61, 1.73, 7.74], [2.62, 5.77, 7.67], [2.61, 3.77, 9.67], [2.65, 7.8, 9.68], [2.62, 5.78, 11.73], [7.38, 2.38, 25.41], [7.4, 6.47, 25.4], [5.48, 3.72, 1.61], [5.48, 7.76, 1.61], [5.48, 5.75, 3.63], [5.48, 1.7, 3.65], [5.49, 7.79, 5.65], [5.49, 3.74, 5.66], [5.49, 1.72, 7.7], [5.5, 5.77, 7.68], [5.48, 3.7, 9.74], [5.5, 7.8, 9.66], [5.51, 5.76, 11.75], [5.48, 1.73, 11.79], [10.24, 2.38, 25.4], [10.26, 6.47, 25.4], [8.35, 3.72, 1.62], [8.35, 7.76, 1.6], [8.35, 5.75, 3.63], [8.35, 1.7, 3.65], [8.35, 7.78, 5.66], [8.35, 3.73, 5.65], [8.37, 1.72, 7.74], [8.35, 5.78, 7.67], [8.35, 3.76, 9.67], [8.37, 7.86, 9.75], [8.33, 5.83, 11.74], [9.5, 1.73, 12.35]]}, "notes_on_the_results": {"doubts": ["For the Ni vacancy, at the interface: at its highest point along [1-10] the two sides have sheared by 0.4 Å, which one defect couldn't do to a wide interface, so that barrier may depend on the cell's width.", "For the Ni vacancy, at the interface: its highest hop along [1-10] moves 3 atoms at once, by 6.5 Å in all, in a cell only 8.6 Å wide, so its barrier may depend on that width."]}, "run_times": ["search for forms and paths on the learned potential PET-MAD (131 atoms): 2,537 s on 16 vCPUs (Intel Xeon).", "r²SCAN relaxations of forms, paths and saddles in the DFT code, 18 runs (127 to 131 atoms): 268 to 3,812 s each on 8 vCPUs (AMD EPYC, Intel Xeon).", "search for forms and paths on the learned potential PET-MAD, 6 runs (127 to 131 atoms): 3 to 882 s each on 8 vCPUs (AMD EPYC, Intel Xeon).", "r²SCAN single point, with a search for lower electronic states, in the DFT code, 24 runs (127 to 132 atoms): 30 to 61 s each on one H200.", "PBEsol stresses of the perfect crystal, for its lattice, in the DFT code (2 atoms): 5 s on 16 vCPUs (AMD EPYC).", "PBEsol single point, with a search for lower electronic states, in the DFT code, 8 runs (127 to 132 atoms): 19 to 32 s each on one H200.", "RPBE stresses of the perfect crystal, for its lattice, in the DFT code (2 atoms): 7 s on 16 vCPUs (AMD EPYC).", "RPBE single point, with a search for lower electronic states, in the DFT code, 7 runs (127 to 132 atoms): 18 to 30 s each on one H200.", "RPBE single point, with a search for lower electronic states, in the DFT code (128 atoms): 18 s on one H100."]}